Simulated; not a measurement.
{"formula": "Ca4Ni4Sn3", "space_group": "Cmcm", "property": "plasma frequency and Fermi velocity", "method": {"name": "r²SCAN", "program": "The DFT code and BoltzTraP2 26.3.1", "known_error": "In our tests on 28 metals, its plasma frequencies missed the measured ones by 13% in the median and were mostly too high, most of all in the magnets Fe and FeSn, at 1.7 and 2.6 times the measured."}, "notes": ["BoltzTraP2 interpolated the bands from 1544 irreducible k-points. The sums over the Fermi surface are at 300 K, without spin–orbit coupling. The plasma frequency is Drude's, unscreened. All electrons are taken to have one mean free path λ, which isn't calculated. Correlations that make electrons heavier are left out."], "structure": {"cell": {"a": 4.421, "b": 10.69, "c": 20.478}, "sites": [["Ca", "4a", 0, 0, 0], ["Ca", "4c", 0, 0.2927, 0.25], ["Ca", "8f", 0, 0.4169, 0.648], ["Ni", "8f", 0, 0.1354, 0.641], ["Ni", "8f", 0, 0.2597, 0.534], ["Sn", "4c", 0, 0.9922, 0.25], ["Sn", "8f", 0, 0.3018, 0.0875]], "relaxed_in": "r²SCAN", "starting_structure": "a guess, made by putting other elements into another crystal's structure, and relaxing or resizing it with learned potentials"}, "values": {"plasma_frequency_eV": 3.17, "rms_fermi_velocity_1e5_m_per_s": 4.23, "resistivity_times_mean_free_path_1e-16_ohm_m2": 23.1, "lowest_plasma_frequency_eV": 1.1, "highest_plasma_frequency_eV": 4.68, "resistivity_times_mean_free_path_along_best_axis_1e-16_ohm_m2": 11.4, "resistivity_times_mean_free_path_along_worst_axis_1e-16_ohm_m2": 123}, "ground_state": {"method": "r²SCAN", "program": "dft", "energy_above_hull_meV_per_atom": 22, "magnetic_order": "none"}, "notes_on_the_results": {"notes": ["The plasma frequency is 4.68 eV along a, 2.63 along c and 1.10 along b, with a root mean square of 3.17. On their own k-mesh, these sums have 0.47 states per eV and atom at the Fermi level.", "The resistivity times λ is 11.4 × 10⁻¹⁶ Ω m² along a, 29.4 along c and 123 along b, with a harmonic mean of 23.1."]}, "run_times": {"this_property": ["r²SCAN single point with band energies, 11 runs (22 atoms, 120 k-points): from 35 s (bands at 48 k-points) to 2.9 min (bands at 258 k-points) on 16 vCPUs (Intel Xeon), summing to 22 min.", "BoltzTraP2, band interpolation and Boltzmann transport, 5 runs (22 atoms, 12 bands): from 4 s (48 irreducible k-points) to 12 s (1,544 irreducible k-points) on 4 vCPUs (AMD EPYC), summing to 31 s.", "Together these used 5.9 vCPU-hours."]}}